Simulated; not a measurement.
{"material": "Pmc2₁ InGaN₂(100) [wurtzite (11-20)] on Fd-3m MgAl₂O₄(100)", "family": "junctions of semiconductors and insulators", "design": {"substrate": "MgAl2O4", "film": "InGaN2", "fit": 1}, "method": "One abrupt interface between two stoichiometric slabs in vacuum, at 0 K, with the film strained to the substrate. Indices are on the axes of each space group's standard setting. Each crystal was relaxed beforehand in r²SCAN+rVV10 in VASP. The learned potential PET-MAD ranked its faces and endings, and with D3 chose the arrangement, and but for magnetic metals and some other magnets set the film's thinning and inner displacements and each slab's far face, which DFT holds as they are. r²SCAN+rVV10 in our DFT code (PAW, 480 eV, dipole correction) relaxed up to 6 Å on each side of the interface, and the same atoms of each slab alone, for up to three pairs of endings. The values are those of the pair with the highest work of separation less the cost of its two cuts, which is the potential's less what the bare slabs gain in DFT. That pair's bare substrate is then looked up in a table, made once beforehand, of the slabs that this library's calculations relaxed for the same cut of that face. The lowest in the same cell and on the same k-mesh is taken, unless one on another mesh, or in a smaller cell that tiles this one, is clearly lower. Any with more paired anions is passed over. The table's slab is run as it stands, in this cell and on this k-mesh, and here it's 0.81 J/m² lower than the search's own. So the work of separation, the substrate's bare levels and the dipole are that slab's. The bare film is the search's own, and may not be its lowest. The field that carries the joined cell's band edges to the interface is still fitted with the search's own slab. Band edges are those of the unstrained bulk crystals in HSE06, plus any spin–orbit shift, lined up by the atoms' potentials in each slab's middle, and followed to the interface along any field there. The spin–orbit shifts of InGaN₂ are from r²SCAN in VASP.", "check_against_measurements": {"summary": "The valence offsets were compared with published measurements on 103 pairs, whatever face was measured, and the conduction offsets on 40, many of them derived from measured gaps. They were 0.91 and 0.93 eV off (root mean square). Half of the valence offsets were within 0.38 eV, but 19 missed by over 1 eV, and the worst by 3.9 eV. Sorted afterwards, those with a face that is said to be made neutral by a partly filled plane, or with a warning of a field, did no better than predicting no change, and those with a gap of over 6 eV were about 1.2 eV off. The work and the dipole are unchecked. About a fifth of the library was added after this comparison: most of its magnets, ordered alloys and semimetals, every crystal of over 24 atoms, and those with Pr, Nd or a noble gas.", "properties": {"valence offset": {"bar": "missed, with a mean error in a change of 0.92 eV, against a bar of 0.35 and 1.76 for predicting no change", "least_change_taken_as_resolved": "0.95 eV"}, "conduction offset": {"bar": "missed, with a mean error in a change of 0.70 eV, against a bar of 0.35 and 1.42 for predicting no change", "least_change_taken_as_resolved": "0.95 eV"}}}, "known_limit": "Our DFT code often warns that a k-mesh, which is shifted off Γ, lacks the crystal's symmetry. For 107 bulk crystals with that warning, the HSE06 gaps were within 0.1 eV of VASP's. Its effect on the slabs is untested.", "warnings": ["Under this face, InGaN₂'s ordered cell has planes with unlike shares of In and Ga, where a random alloy's are alike. So its bare levels and the values belong to this ordering and ending, and needn't be the alloy's.", "InGaN₂ is a small ordered cell, which stands for a crystal whose mixed atoms are usually disordered. Its gap and band edges may differ from a random one's by a few tenths of an eV.", "Nothing tests how far the two crystals would react in time, or whether this interface could be grown. Other faces, endings or oxygen contents can give very different values."], "caution": "Some of these results are doubtful; see the notes after them.", "substrate": {"formula": "MgAl2O4", "space_group": "Fd-3m", "lattice_lengths_A": [8.062, 8.062, 8.062], "face": "(100)", "cells_in_the_ending": 1, "outer_planes_before_relaxing": "AlO₂, Mg at 1.1 Å, Al₂O₄ at 2.1 Å (the cut goes through a plane of Al₂O₄, and leaves it partly filled, with AlO₂)", "on_the_relaxed_bare_face": "each element's outermost atom lies at a depth of 0.0 Å for O, 1.0 Å for Al and 1.2 Å for Mg", "hse06_gap_eV": 7.27, "r2scan_rvv10_gap_without_spin_orbit_coupling_eV": 6.22, "spin_orbit_coupling_included": false, "bare_ionisation_energy_eV": 8.99, "bare_electron_affinity_eV": 1.72}, "film": {"formula": "InGaN2", "space_group": "Pmc2_1", "lattice_lengths_A": [3.341, 5.848, 5.45], "face": "(100)", "cells_in_the_ending": 1, "outer_planes_before_relaxing": "Ga₂N₂, In₂N₂ at 1.7 Å", "on_the_relaxed_bare_face": "each element's outermost atom lies at a depth of 0.0 Å for N, 0.3 Å for Ga and 1.6 Å for In", "note": "The lattice lengths are the unstrained crystal's, and the bare levels the strained film's.", "hse06_gap_eV": 1.59, "r2scan_rvv10_gap_without_spin_orbit_coupling_eV": 0.82, "spin_orbit_coupling_included": true, "bare_ionisation_energy_eV": 6.69, "bare_electron_affinity_eV": 5.1}, "fit": "1 cell of InGaN₂(100) on 1 of MgAl₂O₄(100), with [010] along [011], in 32.5 Å² and 119 atoms; the film is strained by +4.6% and −2.5% in the plane and −0.2% along its normal", "values": {"valence_offset_eV": null, "conduction_offset_eV": null, "work_of_separation_J_per_m2": null, "shortest_distance_across_A": null, "interface_dipole_eV": null, "alignment": null}, "standard_errors": {}, "definitions": {"valence_offset_eV": "The film's valence edge less the substrate's.", "conduction_offset_eV": "The film's conduction edge less the substrate's.", "work_of_separation_J_per_m2": "The energy to part the interface into two relaxed slabs, with the film still strained.", "shortest_distance_across_A": "The shortest distance between an atom of the substrate and one of the film.", "interface_dipole_eV": "How far joining raises the film's levels against the substrate's, from where a common vacuum level puts them."}, "search": ["MgAl₂O₄ ends, before relaxing and in one cell of its face, in AlO₂, Mg at 1.1 Å, Al₂O₄ at 2.1 Å (the cut goes through a plane of Al₂O₄, and leaves it partly filled, with AlO₂)", "InGaN₂ ends, before relaxing and in one cell of its face, in Ga₂N₂, In₂N₂ at 1.7 Å", "InGaN₂'s indices are on its ordered cell's axes, and its (100) is the (11-20) face of its parent wurtzite"], "other_endings": null, "bonding": null, "structure": {"cell_A": [[5.7, 0.0, 0.0], [0.0, 5.7, 0.0], [0.0, 0.0, 56.0]], "symbols": "O Al O Mg O O Al Al O O Mg O O Al Al O O Mg O O Al Al O O Mg O O Al Al O O Mg O O Al Al O O Mg O O Al Al O O Mg O O Al Al O O Mg O O Al Al O O Mg O Al O In In N N Ga Ga N N In In N N Ga Ga N N In In N N Ga Ga N N In In N N Ga Ga N N In In N N Ga Ga N N In In N N Ga Ga N N In In N N Ga Ga N N", "substrate_atoms": 63, "positions_from_the_learned_potential_A": [[1.28, 3.2, 7.35], [5.66, 3.94, 7.98], [4.09, 4.57, 7.9], [2.75, 3.1, 8.52], [5.61, 1.12, 9.59], [0.09, 4.37, 9.72], [4.18, 5.61, 9.63], [1.35, 0.05, 9.96], [2.71, 4.44, 9.97], [2.79, 1.27, 9.7], [0.01, 2.7, 10.76], [1.56, 0.08, 11.76], [4.09, 0.01, 11.64], [2.87, 1.45, 11.79], [2.83, 4.28, 11.81], [4.12, 2.85, 11.89], [1.57, 2.84, 11.91], [5.64, 5.7, 12.81], [2.85, 4.12, 13.7], [2.85, 1.58, 13.7], [1.43, 2.85, 13.81], [4.28, 2.85, 13.81], [0.0, 1.58, 13.92], [5.7, 4.12, 13.92], [2.85, -0.0, 14.82], [4.43, 2.85, 15.72], [1.27, 2.85, 15.72], [-0.0, 4.28, 15.82], [-0.0, 1.43, 15.82], [1.27, -0.0, 15.93], [4.43, -0.0, 15.93], [2.85, 2.85, 16.83], [5.7, 1.27, 17.73], [5.7, 4.43, 17.73], [4.28, -0.0, 17.84], [1.43, -0.0, 17.84], [2.85, 4.43, 17.95], [2.85, 1.27, 17.95], [5.7, 2.85, 18.85], [1.58, -0.0, 19.75], [4.12, -0.0, 19.75], [2.85, 1.43, 19.86], [2.85, 4.28, 19.86], [4.12, 2.85, 19.96], [1.58, 2.85, 19.96], [5.7, 5.64, 20.85], [2.85, 4.14, 21.78], [2.86, 1.57, 21.76], [1.44, 2.83, 21.87], [4.26, 2.87, 21.87], [5.66, 1.57, 21.87], [0.01, 4.08, 22.0], [2.91, 0.02, 22.96], [4.43, 2.78, 23.86], [1.29, 2.73, 23.75], [0.04, 4.19, 23.93], [5.62, 1.35, 23.66], [1.22, 0.06, 23.98], [4.54, 5.61, 23.98], [2.83, 2.88, 25.19], [0.87, 4.1, 25.8], [1.24, 0.15, 25.78], [2.72, 1.04, 25.98], [1.08, 5.69, 48.54], [2.79, 2.84, 48.54], [0.87, 3.64, 48.65], [3.0, 0.79, 48.65], [0.0, 3.0, 47.05], [3.87, 0.15, 47.05], [5.62, 1.01, 47.06], [3.95, 3.86, 47.06], [0.94, 0.12, 45.35], [2.93, 2.98, 45.35], [0.87, 3.61, 45.35], [3.0, 0.77, 45.35], [0.0, 2.99, 43.69], [3.87, 0.15, 43.69], [5.62, 1.0, 43.69], [3.96, 3.86, 43.69], [0.94, 0.12, 42.03], [2.93, 2.98, 42.03], [0.87, 3.61, 42.03], [2.99, 0.77, 42.03], [0.0, 2.99, 40.36], [3.87, 0.15, 40.36], [5.62, 1.0, 40.36], [3.96, 3.86, 40.36], [0.94, 0.12, 38.69], [2.93, 2.98, 38.69], [0.87, 3.61, 38.69], [2.99, 0.77, 38.69], [0.0, 2.99, 37.03], [3.87, 0.15, 37.03], [5.62, 1.0, 37.02], [3.96, 3.86, 37.03], [0.94, 0.12, 35.36], [2.93, 2.98, 35.36], [0.87, 3.61, 35.36], [2.99, 0.77, 35.36], [0.0, 2.99, 33.69], [3.87, 0.15, 33.69], [5.62, 1.0, 33.69], [3.96, 3.86, 33.69], [0.94, 0.12, 32.02], [2.93, 2.98, 32.02], [0.87, 3.61, 32.02], [2.99, 0.77, 32.02], [5.69, 3.0, 30.37], [3.87, 0.14, 30.38], [5.63, 1.01, 30.35], [3.93, 3.85, 30.33], [0.98, 0.16, 28.71], [2.91, 2.99, 28.61], [0.85, 3.63, 28.72], [3.05, 0.78, 28.75], [5.61, 3.07, 27.11], [3.94, 0.13, 27.08], [5.68, 1.05, 26.86], [3.86, 3.87, 26.87]], "relaxed_positions_A": [[1.28, 3.2, 7.35], [5.66, 3.94, 7.98], [4.09, 4.57, 7.9], [2.75, 3.1, 8.52], [5.61, 1.12, 9.59], [0.09, 4.37, 9.72], [4.18, 5.61, 9.63], [1.35, 0.05, 9.96], [2.71, 4.44, 9.97], [2.79, 1.27, 9.7], [0.01, 2.7, 10.76], [1.56, 0.08, 11.76], [4.09, 0.01, 11.64], [2.87, 1.45, 11.79], [2.83, 4.28, 11.81], [4.12, 2.85, 11.89], [1.57, 2.84, 11.91], [5.64, 5.7, 12.81], [2.85, 4.12, 13.7], [2.85, 1.58, 13.7], [1.43, 2.85, 13.81], [4.28, 2.85, 13.81], [0.0, 1.58, 13.92], [5.7, 4.12, 13.92], [2.85, 0.0, 14.82], [4.43, 2.85, 15.72], [1.27, 2.85, 15.72], [0.0, 4.28, 15.82], [0.0, 1.43, 15.82], [1.27, 0.0, 15.93], [4.43, 0.0, 15.93], [2.85, 2.85, 16.83], [5.7, 1.27, 17.73], [5.7, 4.43, 17.73], [4.28, 0.0, 17.84], [1.43, 0.0, 17.84], [2.85, 4.43, 17.95], [2.85, 1.27, 17.95], [5.7, 2.85, 18.85], [1.58, 0.0, 19.75], [4.12, 0.0, 19.75], [2.85, 1.43, 19.86], [2.85, 4.28, 19.86], [4.12, 2.85, 19.96], [1.58, 2.85, 19.96], [5.7, 5.64, 20.85], [2.85, 4.13, 21.79], [2.86, 1.56, 21.76], [1.45, 2.83, 21.88], [4.26, 2.87, 21.87], [5.67, 1.57, 21.88], [0.01, 4.08, 22.0], [2.91, 0.02, 22.97], [4.43, 2.78, 23.87], [1.29, 2.73, 23.75], [0.04, 4.19, 23.94], [5.62, 1.34, 23.67], [1.23, 0.05, 23.98], [4.54, 5.61, 23.99], [2.84, 2.88, 25.2], [0.86, 4.1, 25.81], [1.24, 0.15, 25.79], [2.72, 1.04, 26.0], [1.07, 5.68, 48.55], [2.78, 2.83, 48.55], [0.86, 3.63, 48.66], [2.99, 0.79, 48.66], [-0.0, 3.0, 47.06], [3.86, 0.15, 47.06], [5.61, 1.0, 47.07], [3.95, 3.86, 47.07], [0.94, 0.12, 45.36], [2.92, 2.98, 45.36], [0.86, 3.61, 45.36], [3.0, 0.76, 45.36], [-0.0, 2.99, 43.71], [3.86, 0.15, 43.71], [5.61, 1.0, 43.7], [3.95, 3.86, 43.71], [0.93, 0.12, 42.04], [2.92, 2.98, 42.04], [0.87, 3.61, 42.04], [2.98, 0.77, 42.04], [-0.0, 2.99, 40.37], [3.86, 0.15, 40.37], [5.61, 1.0, 40.37], [3.95, 3.86, 40.37], [0.93, 0.12, 38.7], [2.92, 2.98, 38.7], [0.87, 3.61, 38.7], [2.98, 0.77, 38.7], [-0.0, 2.99, 37.04], [3.86, 0.15, 37.04], [5.61, 1.0, 37.04], [3.95, 3.86, 37.04], [0.93, 0.12, 35.37], [2.92, 2.98, 35.37], [0.87, 3.61, 35.37], [2.98, 0.77, 35.37], [-0.0, 2.99, 33.7], [3.86, 0.15, 33.7], [5.61, 1.0, 33.7], [3.95, 3.86, 33.7], [0.93, 0.12, 32.03], [2.92, 2.98, 32.04], [0.87, 3.61, 32.04], [2.98, 0.77, 32.03], [5.68, 3.0, 30.38], [3.87, 0.13, 30.39], [5.62, 1.01, 30.36], [3.92, 3.84, 30.34], [0.97, 0.16, 28.72], [2.9, 2.99, 28.61], [0.84, 3.64, 28.74], [3.04, 0.77, 28.76], [5.6, 3.07, 27.12], [3.94, 0.13, 27.09], [5.68, 1.05, 26.88], [3.85, 3.87, 26.88]], "largest_force_eV_per_A": 0.043}, "notes_on_the_results": {"warnings": ["MgAl₂O₄'s bare levels, and so the dipole, are those of its partly filled plane, and may be far from a real surface's. So may the line-up, where the crystals hardly bond.", "Alone, the slab of MgAl₂O₄ has rearranged, moving an atom of O by 2.8 Å. Its bare levels are that slab's, and the work is measured against it.", "The method joins the film to the table's slab again only where under 0.5 J/m² of work is left, so this joined cell is the search's own, and may not be the lowest. A lower one would have a higher work, and could have another line-up and dipole.", "The comparison with measurements had each search's own bare slabs and joined cell, so it doesn't test a work that is found this way."], "why_null": "Values of valence_offset_eV, conduction_offset_eV, work_of_separation_J_per_m2, shortest_distance_across_A, interface_dipole_eV, alignment, other_endings and bonding that aren't known to be sound are left out."}, "run_times": ["structure search with the learned potential PET-MAD and D3 (119 atoms): 374 s on 16 vCPUs (AMD EPYC).", "r²SCAN+rVV10 potentials and edges of a bulk crystal in our DFT code, 2 runs (8 to 14 atoms): 4 s each on 16 vCPUs (AMD EPYC).", "HSE06 band edges of a bulk crystal in our DFT code, 2 runs (8 to 14 atoms): 11 to 22 s each on 16 vCPUs (AMD EPYC, Intel Xeon).", "r²SCAN+rVV10 relaxation of a slab in our DFT code, 5 runs (56 to 119 atoms): 46 to 238 s each on 16 vCPUs (AMD EPYC, Intel Xeon).", "r²SCAN+rVV10 single point of a slab in our DFT code, 5 runs (56 to 119 atoms): 26 to 123 s each on 16 vCPUs (AMD EPYC, Intel Xeon).", "r²SCAN+rVV10 single point of the table's slab in our DFT code (63 atoms): 21 s on 16 vCPUs (AMD EPYC).", "HSE06 band edges of MgAl₂O₄, at listed points and over the zone, in our DFT code (14 atoms): 17 s on 16 vCPUs (AMD EPYC).", "HSE06 band edges of InGaN₂, at listed points and over the zone, in our DFT code (8 atoms): 9 s on 16 vCPUs (AMD EPYC)."]}